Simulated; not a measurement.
{"formula": "RaSeCl", "space_group": "Immm", "property": "band gap", "method": {"name": "HSE06, without phonons or spin–orbit coupling, but for the values that name the coupling", "program": "dft", "known_error": "In our tests on 150 semiconductors to which it gave 1 to 4 eV, HSE06 missed the measured gap by 0.3 eV on average, and was up to about 1 eV too narrow in ionic ones."}, "notes": ["HSE06's band edges were sought on its k-mesh, at points where the ground state's bands lie at or near their edges, and where its own levels pointed to a narrower gap. So a place that symmetry doesn't fix is usually taken from those bands, and is only rough.", "The change that spin–orbit coupling makes to the gap is from HSE06 made self-consistent with it.", "In our tests on 16 gaps under 4 eV, HSE06 with the coupling was 0.2 eV narrower than measured on average, and it can be 1 eV narrower in an ionic crystal.", "Coordinates of k are in the reciprocal axes of the conventional cell.", "The remaining notes are on the crystal's structure and ground state.", "Nearly all the compounds of Ra from which the hull is built are copies of like elements' compounds, so a missing competing phase is likelier than usual."], "values": {"band_gap_eV": 2.18, "gap_type": "indirect", "valence_top_at": "zone-boundary point k = (0, 0, 1)", "conduction_bottom_at": "near k = (0, 0.5, 0)", "least_direct_gap_eV": 2.65, "least_direct_gap_at": "near k = (0, 0.5, 0)", "band_gap_with_spin_orbit_eV": 2.06, "least_direct_gap_with_spin_orbit_eV": 2.58}, "structure": {"cell": {"a": 4.745, "b": 5.83, "c": 15.653}, "sites": [["Ra", "4i", 0, 0, 0.3615], ["Se", "4g", 0, 0.2926, 0], ["Cl", "4j", 0.5, 0, 0.2233]], "relaxed_in": "r²SCAN+rVV10", "starting_structure": "a guess, made by putting other elements into another crystal's structure, with its cell estimated from like compounds, by learned potentials and a fit to DFT's volumes"}, "ground_state": {"method": "r²SCAN+rVV10", "program": "dft", "energy_above_hull_meV_per_atom": 39, "band_gap_eV": 1.49, "band_gap_with_spin_orbit_eV": 1.39, "magnetic_order": "none"}, "run_times": {"this_property": ["HSE06 single point with band energies (6 atoms, 72 k-points, bands at 2 k-points): 23 s on 16 vCPUs (Intel Xeon).", "HSE06 single point (6 atoms, 32 k-points): 13 s on 16 vCPUs (Intel Xeon).", "HSE06+SOC single point (6 atoms, 32 k-points): 3.3 min on 32 vCPUs (Intel Xeon).", "Together these used 1.9 vCPU-hours."]}}